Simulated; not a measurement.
{"material": "I4₁md TaAs(001) on Pmc2₁ AlInN₂(010) [wurtzite (10-10)]", "family": "metals on semiconductors and insulators", "design": {"substrate": "AlInN2", "film": "TaAs", "fit": 1}, "method": "One abrupt interface between two stoichiometric slabs in vacuum, at 0 K, with the film strained to the substrate. The bulk runs that line the slabs up are on that build too, but HSE06's edges are from an earlier one, and keep the places that they have there against the middle of r²SCAN+rVV10's gap. Indices are on the axes of each space group's standard setting. Each crystal was relaxed beforehand in r²SCAN+rVV10 in VASP. The learned potential PET-MAD ranked its faces and endings, and with D3 chose the arrangement, and but for magnetic metals and some other magnets set the film's thinning and inner displacements and each slab's far face, which DFT holds as they are. On earlier builds of our DFT code (PAW, 480 eV, dipole correction), r²SCAN+rVV10 first relaxed up to 6 Å on each side of the interface, and the same atoms of each slab alone, for up to three pairs of endings. The reported pair is the one that then had the highest work of separation less the cost of its two cuts, which is the potential's less what the bare slabs gain in DFT. The (001) of TaAs is cut with its metal outermost. Wherever its bare slab's outer plane isn't yet wholly of As, the method starts that slab again with its outer bilayer slid and turned over, so that each Ta lies over an atom of As in the next bilayer, and each As over one of Ta. The film is then joined to the substrate again. PET-MAD, with D3, tries 48 placings of the two relaxed slabs as rigid bodies, and r²SCAN+rVV10 relaxes the best. That cell ends 0.35 J/m² above the first, so the first is reported. In the reported joined cell, TaAs's outer plane is still wholly of Ta. The other bare slab is the search's own, and may not be its lowest. Band edges are those of the unstrained bulk crystals in HSE06, plus any spin–orbit shift, lined up by the atoms' potentials in each slab's middle, and followed to the interface along any field there. The spin–orbit shifts of AlInN₂ are from r²SCAN in VASP.", "check_against_measurements": {"summary": "The barriers were compared with published measurements on 249 pairs, whatever face was measured and with a pair's two barriers related by its measured gap, and were 0.45 eV off for electrons and 0.53 for holes (root mean square), with the largest misses on wide gaps. Their differences between two substrates under one metal beat predicting none, though for electrons only narrowly without the gaps of over 5 eV, but those between two metals on one substrate didn't: they were 0.44 eV off against 0.38, though 70% of those measured at 0.2 eV or more had the right sign. The works were compared with those of 62 pairs, mostly from liquid drops on ceramics or glass and then raised by 28% (the median by which the solid metals' calculated surface energies exceed their liquids' measured surface tensions), and were 0.76 J/m² too high on average, most of all on nitrides, SiC and diamond, and their differences were worse than predicting none (1.04 against 0.54 J/m²). The dipole is unchecked. Where two metals' barriers were calculated to differ by 0.65 eV or more, the measured difference was typically a third of that, so a ranking of metals is the calculation's, and may not hold in real contacts. The 25 electron barriers that were calculated at 0.6 eV or less, with 1.5 eV or more for holes, were 0.5 eV too low on average. About a fifth of the library was added after this comparison: most of its magnets, ordered alloys and semimetals, every crystal of over 24 atoms, and those with Pr, Nd or a noble gas. Eleven electron barriers with those metals, seven of them Cr's, were then 0.77 eV off, or 0.43 without Cr on BN, which was 2.2 eV too low. Three more were stopped unfinished.", "properties": {"electron barrier": {"bar": "missed, with an error in a change of substrate of 0.63 eV, against a bar of 0.40 and 1.31 for predicting no change", "least_change_taken_as_resolved": "0.65 eV"}, "hole barrier": {"bar": "missed, with an error in a change of substrate of 0.80 eV, against a bar of 0.40 and 1.71 for predicting no change", "least_change_taken_as_resolved": "0.8 eV"}}, "failed": {"a barrier's change between two metals on one substrate": "an error of 0.44 eV, against a bar of 0.40 and 0.38 for predicting no change", "work of separation": "an error in a change of 1.04 J/m², against a bar of 0.45 and 0.54 for predicting no change"}}, "known_limit": "Against measurements of liquid metals on crystals with a gap, this method's works of separation did worse than predicting no change. They are those of ideal, clean faces, and can be many times the measured ones, above all on diamond, SiC and nitrides.", "warnings": ["Under this face, AlInN₂'s ordered cell has planes with unlike shares of In and Al, where a random alloy's are alike. So its bare levels and the values belong to this ordering and ending, and needn't be the alloy's.", "AlInN₂ is a small ordered cell, which stands for a crystal whose mixed atoms are usually disordered. Its gap and band edges may differ from a random one's by a few tenths of an eV.", "Nothing tests how far the two crystals would react in time, or whether this interface could be grown. Other faces, endings or oxygen contents can give very different values."], "caution": "Some of these results are doubtful; see the notes after them.", "substrate": {"formula": "AlInN2", "space_group": "Pmc2_1", "lattice_lengths_A": [3.288, 5.762, 5.368], "face": "(010)", "cells_in_the_ending": 1, "outer_planes_before_relaxing": "InN, AlN at 1.0 Å, AlN at 2.7 Å", "on_the_relaxed_bare_face": "each element's outermost atom lies at a depth of 0.0 Å for N, 0.1 Å for In and 0.8 Å for Al", "hse06_gap_eV": 2.51, "r2scan_rvv10_gap_without_spin_orbit_coupling_eV": 1.77, "spin_orbit_coupling_included": true, "bare_ionisation_energy_eV": 6.02, "bare_electron_affinity_eV": 3.51}, "film": {"formula": "TaAs", "space_group": "I4_1md", "lattice_lengths_A": [3.437, 3.437, 11.67], "face": "(001)", "cells_in_the_ending": 1, "outer_planes_before_relaxing": "Ta, As at 1.0 Å, Ta at 2.9 Å", "on_the_relaxed_bare_face": "each element's outermost atom lies at a depth of 0.0 Å for As and 1.1 Å for Ta", "note": "The lattice lengths are the unstrained crystal's, and the bare levels the strained film's.", "bare_work_function_eV": 4.36}, "fit": "3 cells of TaAs(001) on 2 of AlInN₂(010), with [010] along [100], in 35.3 Å² and 88 atoms; the film is strained by +4.1% and −4.3% in the plane and +0.3% along its normal", "values": {"electron_barrier_eV": 0.18, "hole_barrier_eV": 2.33, "work_of_separation_J_per_m2": 1.37, "shortest_distance_across_A": 1.98, "interface_dipole_eV": 0.67}, "standard_errors": {"electron_barrier_eV": 0.2, "hole_barrier_eV": 0.2, "interface_dipole_eV": 0.2}, "definitions": {"electron_barrier_eV": "The substrate's conduction edge less the Fermi level.", "hole_barrier_eV": "The Fermi level less the substrate's valence edge.", "work_of_separation_J_per_m2": "The energy to part the interface into two relaxed slabs, with the film still strained.", "shortest_distance_across_A": "The shortest distance between an atom of the substrate and one of the film.", "interface_dipole_eV": "How far joining raises the film's levels against the substrate's, from where a common vacuum level puts them.", "standard_errors": "Rough allowances for tied endings, a field in a slab, charge in r²SCAN's bands or a semimetal's gap on the k-mesh. They aren't statistical, and leave out the method's own error."}, "search": ["the learned potential PET-MAD, with D3's dispersion, relaxed 32 placings, and has a work of separation of 3.08 J/m² for this one, against its own bare slabs", "AlInN₂ ends, before relaxing and in one cell of its face, in InN, AlN at 1.0 Å, AlN at 2.7 Å", "TaAs ends, before relaxing and in one cell of its face, in Ta, As at 1.0 Å, Ta at 2.9 Å", "AlInN₂'s indices are on its ordered cell's axes, and its (010) is the (10-10) face of its parent wurtzite"], "other_endings": [], "bonding": "shortest distance across 1.98 Å (Ta–N, the film's atom first); contacts within 1.17 times their covalent radii and 0.7 Å of both atoms' shortest: Ta–N 5.7 per nm² at 1.98–2.03 Å, Ta–In 2.8 per nm² at 2.69 Å", "structure": {"cell_A": [[3.288, 0.0, 0.0], [0.0, 10.736, 0.0], [0.0, 0.0, 46.08]], "symbols": "In N Al N N Al N In In N Al N N Al N In In N Al N N Al N In In N Al N N Al N In In N Al N N Al N In In N Al N N Al N In In N Al N N Al N In In N Al N N Al N In As Ta As Ta As Ta As Ta As Ta As Ta As Ta As Ta As Ta As Ta As Ta As Ta", "substrate_atoms": 64, "positions_from_the_learned_potential_A": [[3.29, 5.17, 6.73], [3.29, 3.13, 6.57], [1.64, 2.66, 7.35], [1.64, 0.78, 7.59], [1.64, 3.48, 9.12], [1.64, 5.35, 9.33], [3.29, 0.51, 10.15], [3.29, 2.69, 10.21], [0.0, 5.36, 12.24], [0.0, 3.18, 12.32], [1.64, 2.67, 13.18], [1.64, 0.8, 13.34], [1.64, 3.48, 14.88], [1.64, 5.36, 15.03], [0.0, 0.5, 15.9], [0.0, 2.68, 15.98], [0.0, 5.36, 18.0], [0.0, 3.18, 18.08], [1.64, 2.67, 18.95], [1.64, 0.8, 19.1], [1.64, 3.48, 20.64], [1.64, 5.36, 20.79], [0.0, 0.5, 21.66], [0.0, 2.68, 21.74], [0.0, 5.39, 23.77], [0.0, 3.2, 23.79], [1.65, 2.67, 24.6], [1.64, 0.8, 24.87], [1.65, 3.51, 26.23], [1.65, 5.34, 26.58], [0.0, 0.54, 27.57], [0.0, 2.9, 27.38], [3.29, 10.54, 6.73], [3.29, 8.5, 6.57], [1.64, 8.03, 7.35], [1.64, 6.15, 7.59], [1.64, 8.84, 9.12], [1.64, 10.71, 9.33], [3.29, 5.88, 10.15], [3.29, 8.06, 10.21], [0.0, 10.73, 12.24], [0.0, 8.55, 12.32], [1.64, 8.04, 13.18], [1.64, 6.16, 13.34], [1.64, 8.85, 14.88], [1.64, 10.73, 15.03], [0.0, 5.87, 15.9], [0.0, 8.05, 15.98], [0.0, 10.73, 18.0], [0.0, 8.55, 18.08], [1.64, 8.04, 18.95], [1.64, 6.16, 19.1], [1.64, 8.85, 20.64], [1.64, 10.73, 20.79], [0.0, 5.87, 21.66], [0.0, 8.05, 21.74], [0.0, 10.72, 23.75], [0.0, 8.55, 23.84], [1.65, 8.07, 24.72], [1.65, 6.19, 24.92], [1.65, 8.92, 26.38], [1.65, 0.05, 26.58], [0.0, 5.59, 27.62], [0.0, 8.3, 27.64], [0.01, 6.55, 39.51], [1.66, 4.76, 38.56], [0.01, 8.35, 36.52], [1.65, 6.56, 35.5], [1.65, 8.35, 33.61], [0.0, 6.53, 32.71], [1.65, 6.44, 30.67], [0.0, 4.88, 29.49], [0.01, 2.97, 39.51], [1.66, 1.18, 38.56], [0.01, 4.77, 36.52], [1.65, 2.99, 35.5], [1.65, 4.73, 33.6], [0.0, 2.98, 32.6], [1.65, 3.0, 30.54], [0.0, 1.12, 29.52], [0.01, 10.13, 39.51], [1.66, 8.34, 38.56], [0.01, 1.19, 36.52], [1.65, 10.14, 35.5], [1.65, 1.24, 33.6], [0.0, 10.18, 32.7], [1.65, 10.28, 30.66], [0.0, 8.36, 30.35]], "relaxed_positions_A": [[3.29, 5.17, 6.73], [3.29, 3.13, 6.57], [1.64, 2.66, 7.35], [1.64, 0.78, 7.59], [1.64, 3.48, 9.12], [1.64, 5.35, 9.33], [3.29, 0.51, 10.15], [3.29, 2.69, 10.21], [0.0, 5.36, 12.24], [0.0, 3.18, 12.32], [1.64, 2.67, 13.18], [1.64, 0.8, 13.34], [1.64, 3.48, 14.88], [1.64, 5.36, 15.03], [0.0, 0.5, 15.9], [0.0, 2.68, 15.98], [0.0, 5.36, 18.0], [0.0, 3.18, 18.08], [1.64, 2.67, 18.95], [1.64, 0.8, 19.1], [1.64, 3.48, 20.64], [1.64, 5.36, 20.79], [0.0, 0.5, 21.66], [0.0, 2.68, 21.74], [0.0, 5.41, 23.8], [0.0, 3.23, 23.8], [1.65, 2.7, 24.63], [1.65, 0.84, 24.84], [1.65, 3.52, 26.27], [1.65, 5.35, 26.64], [0.0, 0.59, 27.53], [0.0, 2.88, 27.44], [3.29, 10.54, 6.73], [3.29, 8.5, 6.57], [1.64, 8.03, 7.35], [1.64, 6.15, 7.59], [1.64, 8.84, 9.12], [1.64, 10.71, 9.33], [3.29, 5.88, 10.15], [3.29, 8.06, 10.21], [0.0, 10.73, 12.24], [0.0, 8.55, 12.32], [1.64, 8.04, 13.18], [1.64, 6.16, 13.34], [1.64, 8.85, 14.88], [1.64, 10.73, 15.03], [0.0, 5.87, 15.9], [0.0, 8.05, 15.98], [0.0, 10.73, 18.0], [0.0, 8.55, 18.08], [1.64, 8.04, 18.95], [1.64, 6.16, 19.1], [1.64, 8.85, 20.64], [1.64, 10.73, 20.79], [0.0, 5.87, 21.66], [0.0, 8.05, 21.74], [0.0, 10.72, 23.77], [0.0, 8.55, 23.83], [1.65, 8.08, 24.72], [1.65, 6.21, 24.96], [1.65, 8.98, 26.33], [1.65, 0.09, 26.56], [0.0, 5.58, 27.68], [0.0, 8.38, 27.61], [0.0, 6.47, 39.62], [1.65, 4.68, 38.67], [0.0, 8.27, 36.63], [1.65, 6.48, 35.61], [1.65, 8.27, 33.72], [0.0, 6.44, 32.8], [1.65, 6.38, 30.79], [0.0, 4.86, 29.52], [0.0, 2.89, 39.62], [1.65, 1.1, 38.67], [0.0, 4.69, 36.63], [1.65, 2.91, 35.61], [1.65, 4.64, 33.68], [0.0, 2.9, 32.6], [1.65, 2.88, 30.53], [0.0, 0.95, 29.52], [0.0, 10.05, 39.62], [1.65, 8.26, 38.67], [0.0, 1.12, 36.63], [1.65, 10.06, 35.61], [1.65, 1.17, 33.68], [0.0, 10.1, 32.8], [1.65, 10.18, 30.8], [0.0, 8.29, 30.3]], "largest_force_eV_per_A": 0.049}, "notes_on_the_results": {"warnings": ["The Fermi level has reached r²SCAN's own conduction band, whose carriers hold it back, so the barriers are less sure. The edges are read just behind the relaxed atoms.", "TaAs has few states at its Fermi level, which its faces, strain or doping can therefore move, and it's calculated without spin–orbit coupling.", "Alone, the slab of TaAs has rearranged, moving an atom of Ta by 2.1 Å. Its bare levels are that slab's, and the work is measured against it.", "The new slab is one more start, and not a search of the face's reconstructions, and the second joined cell is one more placing. A lower joined cell would have a higher work, and could have another line-up and dipole. The comparison with measurements had each search's own bare slabs and joined cell, so it doesn't test a work that is found this way."]}, "run_times": ["structure search with the learned potential PET-MAD and D3 (88 atoms): 96 s on 16 vCPUs (Intel Xeon).", "r²SCAN+rVV10 potentials and edges of a bulk crystal in our DFT code (8 atoms): 5 s on 16 vCPUs (AMD EPYC).", "HSE06 band edges of a bulk crystal in our DFT code (8 atoms): 9 s on 16 vCPUs (AMD EPYC).", "r²SCAN+rVV10 relaxation of a slab in our DFT code, 3 runs (24 to 88 atoms): 48 to 225 s each on 16 vCPUs (AMD EPYC).", "r²SCAN+rVV10 single point of a slab in our DFT code (88 atoms): 582 s on 60 vCPUs (Intel Xeon).", "r²SCAN+rVV10 single point of a slab in our DFT code, 2 runs (24 to 64 atoms): 122 to 156 s each on 16 vCPUs (AMD EPYC).", "r²SCAN+rVV10 single point of a slab in our DFT code, 2 runs (88 atoms): 181 to 331 s each on 32 vCPUs (AMD EPYC, Intel Xeon).", "r²SCAN+rVV10 single point of a slab in our DFT code (64 atoms): 109 s on 16 vCPUs (AMD EPYC).", "r²SCAN+rVV10 single point of a slab in our DFT code, 2 runs (24 atoms): 105 to 293 s each on 8 vCPUs (AMD EPYC, Intel Xeon).", "potentials and band edges of a bulk crystal in our DFT code, in r²SCAN+rVV10 (8 atoms): 11 s on 16 vCPUs (Intel Xeon).", "r²SCAN+rVV10 relaxation of a slab in our DFT code (24 atoms): 177 s on 8 vCPUs (Intel Xeon).", "search of a film's placings with the learned potential PET-MAD and D3 (88 atoms): 55 s on 16 vCPUs (AMD EPYC).", "r²SCAN+rVV10 relaxation of a slab in our DFT code (88 atoms): 289 s on 16 vCPUs (AMD EPYC).", "HSE06 band edges of AlInN₂, at listed points and over the zone, in our DFT code (8 atoms): 13 s on 16 vCPUs (Intel Xeon)."]}